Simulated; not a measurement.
{"series": "Single impacts of an atom at 25 eV on a rearranged form of amorphous Si₃N₄ with F and NH, along the normal, aimed at point 1 of an evenly scattered sequence", "what_changes": "the projectile", "about": "These values are gathered from the members' own records, and the series may have further members that aren't given here. A pair of members is compared in the methods that have both. The methods disagree on it if two put it in opposite orders, each by more than any stated margin, and it's otherwise too close to tell if one is within that margin. Signs are counted likewise. A percentage is null where the mean size is within the margin. Agreement between methods doesn't show that they're right.", "quantities": [{"quantity": "the share of its energy that the projectile takes away, in %", "methods_and_checks": ["Each value is from one trajectory of a neutral atom into a slab at rest, by Born–Oppenheimer dynamics in VASP in the functional that is named. It hasn't been checked against measurements. The periodic cells are small, which can change what leaves and the damage. Such cells were tested against much larger ones with Ar, on a learned potential. Where either cell lost an atom off its top, both lost as many in about 70%. The counts of broken bonds differed by 28% of their mean. Bonds are judged by distance."], "members": [{"member": "H", "note": "In r²SCAN: The H hasn't left by the end, when it's 4.4 Å beneath the host's top, with 17.7 eV of kinetic energy. Nothing leaves within 59 fs. An atom was still fast at the end, so the slab wasn't relaxed. Its own record lists a doubt."}, {"member": "He", "note": "In r²SCAN: The He is reflected, and keeps 13.57 eV (54.3% of its energy). Nothing else leaves within 132 fs. No bond is left broken or new.", "r²SCAN": 54.3}, {"member": "O", "note": "In r²SCAN: The O is reflected, and keeps 1.16 eV (4.6% of its energy). Nothing else leaves within 316 fs. No bond is left broken or new. Its own record lists a doubt.", "r²SCAN": 4.6, "PBEsol": 8.0, "RPBE": 0.0}, {"member": "Ne", "note": "In r²SCAN: The Ne is reflected, and keeps 5.65 eV (22.6% of its energy). Nothing else leaves within 201 fs. No bond is left broken or new.", "r²SCAN": 22.6}, {"member": "Cl", "note": "In r²SCAN: The Cl stays, and once relaxed lies 1.3 Å above the host's top, 2.45 Å from the nearest H. Nothing leaves within 331 fs. Once relaxed, the slab's remaining atoms are within 0.8 Å of their places, and no bond between them is broken or new. Its own record lists a doubt.", "r²SCAN": 0.0}, {"member": "Ar", "note": "In r²SCAN: The Ar is reflected, and keeps 2.62 eV (10.5% of its energy). Nothing else leaves within 318 fs. No bond is left broken or new. Its own record lists a doubt.", "r²SCAN": 10.5}, {"member": "Br", "note": "In r²SCAN: The Br stays, and once relaxed lies 1.6 Å above the host's top, 2.56 Å from the nearest H. Nothing leaves within 500 fs. Once relaxed, the slab's remaining atoms are within 0.8 Å of their places, and no bond between them is broken or new. Its own record lists a doubt.", "r²SCAN": 0.0}]}, {"quantity": "the projectile's greatest depth beneath the host's highest atom, in Å", "methods_and_checks": ["Each value is from one trajectory of a neutral atom into a slab at rest, by Born–Oppenheimer dynamics in VASP in the functional that is named. It hasn't been checked against measurements."], "members": [{"member": "H", "note": "Its own record lists a doubt.", "r²SCAN": 5.07}, {"member": "He", "r²SCAN": 2.05}, {"member": "O", "note": "Its own record lists a doubt.", "r²SCAN": 0.5, "PBEsol": 0.52, "RPBE": 0.77}, {"member": "Ne", "r²SCAN": 0.43}, {"member": "Cl", "note": "Its own record lists a doubt.", "r²SCAN": 0.32}, {"member": "Ar", "note": "Its own record lists a doubt.", "r²SCAN": 0.18}, {"member": "Br", "note": "Its own record lists a doubt.", "r²SCAN": 0.84}]}, {"quantity": "the greatest kinetic energy of any of the slab's atoms, in eV", "methods_and_checks": ["Each value is from one trajectory of a neutral atom into a slab at rest, by Born–Oppenheimer dynamics in VASP in the functional that is named. It hasn't been checked against measurements."], "members": [{"member": "H", "note": "Its own record lists a doubt.", "r²SCAN": 1.2}, {"member": "He", "r²SCAN": 1.73}, {"member": "O", "note": "Its own record lists a doubt.", "r²SCAN": 12.21, "PBEsol": 12.95, "RPBE": 11.94}, {"member": "Ne", "r²SCAN": 3.8}, {"member": "Cl", "note": "Its own record lists a doubt.", "r²SCAN": 4.6}, {"member": "Ar", "note": "Its own record lists a doubt.", "r²SCAN": 4.25}, {"member": "Br", "note": "Its own record lists a doubt.", "r²SCAN": 5.03}]}, {"quantity": "the potential energy at the step with the greatest force on the projectile, in eV", "methods_and_checks": ["Single points in VASP on structures from one r²SCAN trajectory for each member, counted from the slab at rest and the projectile far away. All the methods share those structures, and what an impact leaves is partly chance, so their agreement doesn't make a jump between members a trend. No such energy has been checked against a measurement."], "members": [{"member": "H", "note": "Its own record lists a doubt.", "r²SCAN": 15.58, "r²SCAN+rVV10": 15.56, "PBEsol": 15.38, "RPBE": 15.76}, {"member": "He", "r²SCAN": 13.86, "r²SCAN+rVV10": 13.83, "PBEsol": 13.52, "RPBE": 14.24, "HSE06": 13.75}, {"member": "O", "note": "Its own record lists a doubt.", "r²SCAN": 13.42, "r²SCAN+rVV10": 13.33, "PBEsol": 12.56, "RPBE": 14.01}, {"member": "Ne", "r²SCAN": 12.88, "r²SCAN+rVV10": 12.78, "PBEsol": 12.54, "RPBE": 13.59}, {"member": "Cl", "note": "Its own record lists a doubt.", "r²SCAN": 10.38, "r²SCAN+rVV10": 10.2, "PBEsol": 9.65, "RPBE": 11.01}, {"member": "Ar", "note": "Its own record lists a doubt.", "r²SCAN": 12.32, "r²SCAN+rVV10": 12.14, "PBEsol": 11.61, "RPBE": 12.88}, {"member": "Br", "note": "Its own record lists a doubt.", "r²SCAN": 9.65, "r²SCAN+rVV10": 9.42, "PBEsol": 8.94, "RPBE": 10.37}], "agreement": {"margin": 0.2, "all methods": {"on_each_member's_sign": {"agree": 7, "disagree": 0}, "on_each_pair's_order": {"agree": 20, "disagree": 0, "too_close_to_tell": 1}}, "r²SCAN+rVV10 against r²SCAN": {"on_each_member's_sign": {"agree": 7, "disagree": 0}, "on_each_pair's_order": {"agree": 21, "disagree": 0}, "mean_difference": -0.119, "mean_absolute_difference_as_percent_of_the_mean_size": 0.9, "mean_absolute_difference_in_changes_between_members_as_percent_of_their_mean_size": 3.9}, "PBEsol against r²SCAN": {"on_each_member's_sign": {"agree": 7, "disagree": 0}, "on_each_pair's_order": {"agree": 20, "disagree": 0, "too_close_to_tell": 1}, "mean_difference": -0.556, "mean_absolute_difference_as_percent_of_the_mean_size": 4.4, "mean_absolute_difference_in_changes_between_members_as_percent_of_their_mean_size": 12.1}, "RPBE against r²SCAN": {"on_each_member's_sign": {"agree": 7, "disagree": 0}, "on_each_pair's_order": {"agree": 21, "disagree": 0}, "mean_difference": 0.539, "mean_absolute_difference_as_percent_of_the_mean_size": 4.3, "mean_absolute_difference_in_changes_between_members_as_percent_of_their_mean_size": 9.1}}}, {"quantity": "the lasting energy of the relaxed slab and of all that left it, in eV", "methods_and_checks": ["Single points in VASP on structures from one r²SCAN trajectory for each member, counted from the slab at rest and the projectile far away. All the methods share those structures, and what an impact leaves is partly chance, so their agreement doesn't make a jump between members a trend. No such energy has been checked against a measurement. The periodic cells are small, which can change what leaves and the damage. Such cells were tested against much larger ones with Ar, on a learned potential. Where either cell lost an atom off its top, both lost as many in about 70%. The counts of broken bonds differed by 28% of their mean. Bonds are judged by distance."], "members": [{"member": "H", "note": "An atom was still fast at the end, so the slab wasn't relaxed. Its own record lists a doubt."}, {"member": "He", "note": "No bond is left broken or new."}, {"member": "O", "note": "No bond is left broken or new. Its own record lists a doubt."}, {"member": "Ne", "note": "No bond is left broken or new."}, {"member": "Cl", "note": "Its own record lists a doubt.", "r²SCAN": -0.82, "r²SCAN+rVV10": -0.96, "PBEsol": -1.0, "RPBE": -0.58}, {"member": "Ar", "note": "No bond is left broken or new. Its own record lists a doubt."}, {"member": "Br", "note": "Its own record lists a doubt.", "r²SCAN": -0.66, "r²SCAN+rVV10": -0.8, "PBEsol": -0.79, "RPBE": -0.4}], "agreement": {"margin": 0.3, "all methods": {"on_each_member's_sign": {"agree": 2, "disagree": 0}, "on_each_pair's_order": {"agree": 0, "disagree": 0, "too_close_to_tell": 1}}, "r²SCAN+rVV10 against r²SCAN": {"on_each_member's_sign": {"agree": 2, "disagree": 0}, "on_each_pair's_order": {"agree": 0, "disagree": 0, "too_close_to_tell": 1}, "mean_difference": -0.14, "mean_absolute_difference_as_percent_of_the_mean_size": 18.9, "mean_absolute_difference_in_changes_between_members_as_percent_of_their_mean_size": null}, "PBEsol against r²SCAN": {"on_each_member's_sign": {"agree": 2, "disagree": 0}, "on_each_pair's_order": {"agree": 0, "disagree": 0, "too_close_to_tell": 1}, "mean_difference": -0.155, "mean_absolute_difference_as_percent_of_the_mean_size": 20.9, "mean_absolute_difference_in_changes_between_members_as_percent_of_their_mean_size": null}, "RPBE against r²SCAN": {"on_each_member's_sign": {"agree": 2, "disagree": 0}, "on_each_pair's_order": {"agree": 0, "disagree": 0, "too_close_to_tell": 1}, "mean_difference": 0.25, "mean_absolute_difference_as_percent_of_the_mean_size": 33.8, "mean_absolute_difference_in_changes_between_members_as_percent_of_their_mean_size": null}}}]}